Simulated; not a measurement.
{"material": "Fm-3m YSe(100) on P3₁21 Te(10-10)", "family": "metals on semiconductors and insulators", "design": {"substrate": "Te", "film": "YSe", "fit": 1}, "method": "One abrupt interface between two stoichiometric slabs in vacuum, at 0 K, with the film strained to the substrate. Indices are on the axes of each space group's standard setting. Each crystal was relaxed beforehand in r²SCAN+rVV10 in VASP. The learned potential PET-MAD ranked its faces and endings, and with D3 chose the arrangement, and but for magnetic metals and some other magnets set the film's thinning and inner displacements and each slab's far face, which DFT holds as they are. r²SCAN+rVV10 in our DFT code (PAW, 480 eV, dipole correction) relaxed up to 6 Å on each side of the interface, and the same atoms of each slab alone, for up to three pairs of endings. The values are those of the pair with the highest work of separation less the cost of its two cuts, which is the potential's less what the bare slabs gain in DFT. Band edges are those of the unstrained bulk crystals in HSE06, plus any spin–orbit shift from r²SCAN in VASP, lined up by the atoms' potentials in each slab's middle, and followed to the interface along any field there.", "check_against_measurements": {"summary": "The barriers were compared with published measurements on 249 pairs, whatever face was measured and with a pair's two barriers related by its measured gap, and were 0.45 eV off for electrons and 0.53 for holes (root mean square), with the largest misses on wide gaps. Their differences between two substrates under one metal beat predicting none, though for electrons only narrowly without the gaps of over 5 eV, but those between two metals on one substrate didn't: they were 0.44 eV off against 0.38, though 70% of those measured at 0.2 eV or more had the right sign. The works were compared with those of 62 pairs, mostly from liquid drops on ceramics or glass and then raised by 28% (the median by which the solid metals' calculated surface energies exceed their liquids' measured surface tensions), and were 0.76 J/m² too high on average, most of all on nitrides, SiC and diamond, and their differences were worse than predicting none (1.04 against 0.54 J/m²). The dipole is unchecked. Where two metals' barriers were calculated to differ by 0.65 eV or more, the measured difference was typically a third of that, so a ranking of metals is the calculation's, and may not hold in real contacts. The 25 electron barriers that were calculated at 0.6 eV or less, with 1.5 eV or more for holes, were 0.5 eV too low on average. About a fifth of the library was added after this comparison: most of its magnets, ordered alloys and semimetals, every crystal of over 24 atoms, and those with Pr, Nd or a noble gas. Eleven electron barriers with those metals, seven of them Cr's, were then 0.77 eV off, or 0.43 without Cr on BN, which was 2.2 eV too low. Three more were stopped unfinished.", "properties": {"electron barrier": {"bar": "missed, with an error in a change of substrate of 0.63 eV, against a bar of 0.40 and 1.31 for predicting no change", "least_change_taken_as_resolved": "0.65 eV"}, "hole barrier": {"bar": "missed, with an error in a change of substrate of 0.80 eV, against a bar of 0.40 and 1.71 for predicting no change", "least_change_taken_as_resolved": "0.8 eV"}}, "failed": {"a barrier's change between two metals on one substrate": "an error of 0.44 eV, against a bar of 0.40 and 0.38 for predicting no change", "work of separation": "an error in a change of 1.04 J/m², against a bar of 0.45 and 0.54 for predicting no change"}}, "known_limit": "Against measurements of liquid metals on crystals with a gap, this method's works of separation did worse than predicting no change. They are those of ideal, clean faces, and can be many times the measured ones, above all on diamond, SiC and nitrides.", "warnings": ["Nothing tests how far the two crystals would react in time, or whether this interface could be grown. Other faces, endings or oxygen contents can give very different values."], "caution": "Some of these results are doubtful; see the notes after them.", "substrate": {"formula": "Te", "space_group": "P3_121", "lattice_lengths_A": [4.467, 4.467, 5.95], "face": "(10-10)", "cells_in_the_ending": 1, "outer_planes_before_relaxing": "Te, Te at 1.0 Å, Te at 2.1 Å", "hse06_gap_eV": 0.41, "r2scan_rvv10_gap_without_spin_orbit_coupling_eV": 0.34, "spin_orbit_coupling_included": true, "bare_ionisation_energy_eV": 4.7, "bare_electron_affinity_eV": 4.29}, "film": {"formula": "YSe", "space_group": "Fm-3m", "lattice_lengths_A": [5.742, 5.742, 5.742], "face": "(100)", "cells_in_the_ending": 1, "outer_planes_before_relaxing": "YSe, YSe at 2.9 Å", "on_the_relaxed_bare_face": "each element's outermost atom lies at a depth of 0.0 Å for Se and 0.5 Å for Y", "note": "The lattice lengths are the unstrained crystal's, and the bare levels the strained film's.", "bare_work_function_eV": 2.85}, "fit": "10 cells of YSe(100) on 6 of Te(10-10), with [01-3] along [1-210], in 159.5 Å² and 208 atoms; the film is strained by −1.6% and −1.7% in the plane and +0.5% along its normal", "values": {"electron_barrier_eV": 0.23, "hole_barrier_eV": 0.18, "work_of_separation_J_per_m2": 1.41, "shortest_distance_across_A": 2.93, "interface_dipole_eV": -1.68}, "standard_errors": {}, "definitions": {"electron_barrier_eV": "The substrate's conduction edge less the Fermi level.", "hole_barrier_eV": "The Fermi level less the substrate's valence edge.", "work_of_separation_J_per_m2": "The energy to part the interface into two relaxed slabs, with the film still strained.", "shortest_distance_across_A": "The shortest distance between an atom of the substrate and one of the film.", "interface_dipole_eV": "How far joining raises the film's levels against the substrate's, from where a common vacuum level puts them."}, "search": ["the learned potential PET-MAD, with D3's dispersion, relaxed 32 placings, and has a work of separation of 1.55 J/m² for this one", "Te ends, before relaxing and in one cell of its face, in Te, Te at 1.0 Å, Te at 2.1 Å", "YSe ends, before relaxing and in one cell of its face, in YSe, YSe at 2.9 Å"], "other_endings": [], "bonding": "shortest distance across 2.93 Å (Y–Te, the film's atom first); contacts within 1.17 times their covalent radii and 0.7 Å of both atoms' shortest: Y–Te 15.7 per nm² at 2.93–3.24 Å", "structure": {"cell_A": [[8.933, 0.0, 0.0], [0.0, 17.851, 0.0], [0.0, 0.0, 50.4]], "symbols": "Te Te Te Te Te Te Te Te Te Te Te Te Te Te Te Te Te Te Te Te Te Te Te Te Te Te Te Te Te Te Te Te Te Te Te Te Te Te Te Te Te Te Te Te Te Te Te Te Te Te Te Te Te Te Te Te Te Te Te Te Te Te Te Te Te Te Te Te Te Te Te Te Te Te Te Te Te Te Te Te Te Te Te Te Te Te Te Te Te Te Te Te Te Te Te Te Te Te Te Te Te Te Te Te Te Te Te Te Y Se Y Se Y Se Y Se Y Se Y Se Y Se Y Se Y Se Y Se Y Se Y Se Y Se Y Se Y Se Y Se Y Se Y Se Y Se Y Se Y Se Y Se Y Se Y Se Y Se Y Se Y Se Y Se Y Se Y Se Y Se Y Se Y Se Y Se Y Se Y Se Y Se Y Se Y Se Y Se Y Se Y Se Y Se Y Se Y Se Y Se Y Se Y Se Y Se Y Se", "substrate_atoms": 108, "positions_from_the_learned_potential_A": [[2.75, 17.74, 7.1], [1.07, 1.9, 8.01], [2.82, 3.88, 9.12], [0.57, 17.84, 11.02], [3.28, 1.98, 12.03], [0.59, 3.97, 13.06], [2.83, 0.0, 14.87], [1.05, 1.98, 15.9], [2.83, 3.97, 16.92], [0.59, 0.0, 18.74], [3.28, 1.98, 19.77], [0.59, 3.97, 20.79], [2.83, 0.0, 22.61], [1.05, 1.98, 23.63], [2.74, 3.99, 24.61], [0.89, 17.42, 26.63], [3.1, 1.57, 27.53], [0.59, 3.61, 28.25], [2.75, 5.84, 7.1], [1.07, 7.85, 8.01], [2.82, 9.83, 9.12], [0.57, 5.94, 11.02], [3.28, 7.93, 12.03], [0.59, 9.92, 13.06], [2.83, 5.95, 14.87], [1.05, 7.93, 15.9], [2.83, 9.92, 16.92], [0.59, 5.95, 18.74], [3.28, 7.93, 19.77], [0.59, 9.92, 20.79], [2.83, 5.95, 22.61], [1.05, 7.93, 23.63], [2.73, 10.02, 24.71], [1.66, 6.3, 28.2], [3.5, 9.06, 28.28], [0.34, 9.73, 28.17], [2.75, 11.79, 7.1], [1.07, 13.8, 8.01], [2.82, 15.78, 9.12], [0.57, 11.89, 11.02], [3.28, 13.88, 12.03], [0.59, 15.87, 13.06], [2.83, 11.9, 14.87], [1.05, 13.88, 15.9], [2.83, 15.87, 16.92], [0.59, 11.9, 18.74], [3.28, 13.88, 19.77], [0.59, 15.87, 20.79], [2.83, 11.9, 22.61], [1.05, 13.88, 23.63], [2.86, 15.81, 24.67], [0.21, 12.07, 26.65], [3.34, 12.62, 28.74], [2.02, 15.21, 28.34], [7.22, 17.74, 7.1], [5.54, 1.9, 8.01], [7.28, 3.88, 9.12], [5.04, 17.84, 11.02], [7.75, 1.98, 12.03], [5.06, 3.97, 13.06], [7.29, 0.0, 14.87], [5.52, 1.98, 15.9], [7.29, 3.97, 16.92], [5.06, 0.0, 18.74], [7.75, 1.98, 19.77], [5.06, 3.97, 20.79], [7.29, 0.0, 22.61], [5.52, 1.98, 23.63], [7.18, 4.02, 24.66], [5.16, 17.79, 26.48], [8.26, 0.97, 28.55], [5.45, 3.28, 28.44], [7.22, 5.84, 7.1], [5.54, 7.85, 8.01], [7.28, 9.83, 9.12], [5.04, 5.94, 11.02], [7.75, 7.93, 12.03], [5.06, 9.92, 13.06], [7.29, 5.95, 14.87], [5.52, 7.93, 15.9], [7.29, 9.92, 16.92], [5.06, 5.95, 18.74], [7.75, 7.93, 19.77], [5.06, 9.92, 20.79], [7.29, 5.95, 22.61], [5.52, 7.93, 23.63], [7.21, 9.96, 24.64], [4.7, 6.0, 28.09], [7.6, 6.75, 28.33], [6.1, 10.28, 28.31], [7.22, 11.79, 7.1], [5.54, 13.8, 8.01], [7.28, 15.78, 9.12], [5.04, 11.89, 11.02], [7.75, 13.88, 12.03], [5.06, 15.87, 13.06], [7.29, 11.9, 14.87], [5.52, 13.88, 15.9], [7.29, 15.87, 16.92], [5.06, 11.9, 18.74], [7.75, 13.88, 19.77], [5.06, 15.87, 20.79], [7.29, 11.9, 22.61], [5.52, 13.88, 23.63], [7.35, 15.85, 24.71], [4.24, 12.75, 26.05], [7.38, 13.66, 28.13], [5.68, 16.32, 28.8], [3.61, 7.06, 42.87], [6.29, 6.17, 43.3], [6.29, 6.18, 40.31], [3.61, 7.07, 40.14], [3.61, 7.07, 37.34], [6.29, 6.17, 37.34], [6.28, 6.19, 34.53], [3.6, 7.06, 34.39], [3.55, 7.07, 30.69], [6.24, 6.22, 31.68], [5.4, 3.49, 42.87], [8.08, 2.6, 43.3], [8.08, 2.6, 40.31], [5.4, 3.5, 40.14], [5.4, 3.5, 37.34], [8.08, 2.6, 37.34], [8.07, 2.61, 34.53], [5.37, 3.5, 34.41], [5.34, 3.5, 31.44], [8.08, 2.64, 31.69], [0.04, 5.28, 42.87], [2.72, 4.39, 43.3], [2.72, 4.39, 40.31], [0.04, 5.28, 40.14], [0.04, 5.28, 37.34], [2.72, 4.39, 37.34], [2.68, 4.38, 34.49], [0.02, 5.29, 34.39], [8.9, 5.33, 30.68], [2.63, 4.37, 31.58], [3.61, 15.99, 42.87], [6.29, 15.1, 43.3], [6.29, 15.1, 40.31], [3.61, 15.99, 40.14], [3.61, 15.99, 37.34], [6.29, 15.1, 37.34], [6.3, 15.08, 34.52], [3.61, 15.98, 34.36], [3.58, 15.86, 30.89], [6.38, 14.97, 31.68], [7.18, 17.78, 42.87], [0.93, 16.88, 43.3], [0.93, 16.89, 40.31], [7.18, 17.78, 40.14], [7.19, 17.78, 37.34], [0.93, 16.88, 37.34], [0.93, 16.88, 34.49], [7.16, 17.77, 34.33], [7.1, 17.76, 31.1], [0.92, 16.92, 31.6], [1.82, 1.71, 42.87], [4.5, 0.82, 43.3], [4.5, 0.82, 40.31], [1.82, 1.71, 40.14], [1.83, 1.71, 37.34], [4.51, 0.82, 37.34], [4.46, 0.81, 34.5], [1.8, 1.71, 34.41], [1.7, 1.77, 30.45], [4.35, 0.81, 31.6], [5.4, 12.42, 42.87], [8.08, 11.53, 43.3], [8.08, 11.53, 40.31], [5.4, 12.42, 40.14], [5.4, 12.42, 37.34], [8.08, 11.53, 37.34], [8.11, 11.53, 34.47], [5.42, 12.4, 34.4], [5.64, 12.32, 30.62], [8.27, 11.53, 31.56], [0.04, 14.2, 42.87], [2.72, 13.31, 43.3], [2.72, 13.32, 40.31], [0.04, 14.21, 40.14], [0.04, 14.21, 37.34], [2.72, 13.31, 37.34], [2.73, 13.3, 34.56], [0.05, 14.21, 34.42], [0.16, 14.22, 30.59], [2.71, 13.27, 31.8], [7.18, 8.85, 42.87], [0.93, 7.96, 43.3], [0.93, 7.96, 40.31], [7.18, 8.85, 40.14], [7.19, 8.85, 37.34], [0.93, 7.96, 37.34], [0.94, 7.95, 34.5], [7.2, 8.86, 34.4], [7.29, 8.85, 30.62], [0.96, 7.97, 31.62], [1.82, 10.63, 42.87], [4.5, 9.74, 43.3], [4.5, 9.75, 40.31], [1.82, 10.64, 40.14], [1.83, 10.64, 37.34], [4.51, 9.74, 37.34], [4.52, 9.73, 34.52], [1.84, 10.62, 34.41], [2.0, 10.58, 30.66], [4.61, 9.73, 31.7]], "relaxed_positions_A": [[2.75, 17.74, 7.1], [1.07, 1.9, 8.01], [2.82, 3.88, 9.12], [0.57, 17.84, 11.02], [3.28, 1.98, 12.03], [0.59, 3.97, 13.06], [2.83, 0.0, 14.87], [1.05, 1.98, 15.9], [2.83, 3.97, 16.92], [0.59, 0.0, 18.74], [3.28, 1.98, 19.77], [0.59, 3.97, 20.79], [2.83, 0.0, 22.61], [1.05, 1.98, 23.63], [2.76, 3.99, 24.61], [0.9, 17.37, 26.49], [3.07, 1.5, 27.46], [0.6, 3.57, 28.21], [2.75, 5.84, 7.1], [1.07, 7.85, 8.01], [2.82, 9.83, 9.12], [0.57, 5.94, 11.02], [3.28, 7.93, 12.03], [0.59, 9.92, 13.06], [2.83, 5.95, 14.87], [1.05, 7.93, 15.9], [2.83, 9.92, 16.92], [0.59, 5.95, 18.74], [3.28, 7.93, 19.77], [0.59, 9.92, 20.79], [2.83, 5.95, 22.61], [1.05, 7.93, 23.63], [2.73, 10.04, 24.7], [1.66, 6.26, 28.2], [3.4, 9.09, 28.31], [0.3, 9.71, 28.2], [2.75, 11.79, 7.1], [1.07, 13.8, 8.01], [2.82, 15.78, 9.12], [0.57, 11.89, 11.02], [3.28, 13.88, 12.03], [0.59, 15.87, 13.06], [2.83, 11.9, 14.87], [1.05, 13.88, 15.9], [2.83, 15.87, 16.92], [0.59, 11.9, 18.74], [3.28, 13.88, 19.77], [0.59, 15.87, 20.79], [2.83, 11.9, 22.61], [1.05, 13.88, 23.63], [2.87, 15.84, 24.68], [0.16, 12.06, 26.7], [3.3, 12.45, 28.66], [2.1, 15.05, 28.55], [7.22, 17.74, 7.1], [5.54, 1.9, 8.01], [7.28, 3.88, 9.12], [5.04, 17.84, 11.02], [7.75, 1.98, 12.03], [5.06, 3.97, 13.06], [7.29, 0.0, 14.87], [5.52, 1.98, 15.9], [7.29, 3.97, 16.92], [5.06, 0.0, 18.74], [7.75, 1.98, 19.77], [5.06, 3.97, 20.79], [7.29, 0.0, 22.61], [5.52, 1.98, 23.63], [7.21, 4.01, 24.65], [5.17, 17.73, 26.53], [8.33, 0.86, 28.58], [5.4, 3.26, 28.53], [7.22, 5.84, 7.1], [5.54, 7.85, 8.01], [7.28, 9.83, 9.12], [5.04, 5.94, 11.02], [7.75, 7.93, 12.03], [5.06, 9.92, 13.06], [7.29, 5.95, 14.87], [5.52, 7.93, 15.9], [7.29, 9.92, 16.92], [5.06, 5.95, 18.74], [7.75, 7.93, 19.77], [5.06, 9.92, 20.79], [7.29, 5.95, 22.61], [5.52, 7.93, 23.63], [7.19, 9.97, 24.63], [4.72, 5.97, 28.1], [7.59, 6.68, 28.31], [6.09, 10.19, 28.31], [7.22, 11.79, 7.1], [5.54, 13.8, 8.01], [7.28, 15.78, 9.12], [5.04, 11.89, 11.02], [7.75, 13.88, 12.03], [5.06, 15.87, 13.06], [7.29, 11.9, 14.87], [5.52, 13.88, 15.9], [7.29, 15.87, 16.92], [5.06, 11.9, 18.74], [7.75, 13.88, 19.77], [5.06, 15.87, 20.79], [7.29, 11.9, 22.61], [5.52, 13.88, 23.63], [7.4, 15.9, 24.7], [4.48, 12.81, 26.01], [7.45, 13.7, 28.26], [5.64, 16.3, 28.87], [3.61, 7.04, 42.92], [6.29, 6.15, 43.35], [6.29, 6.16, 40.36], [3.61, 7.05, 40.19], [3.61, 7.05, 37.39], [6.29, 6.15, 37.39], [6.28, 6.16, 34.52], [3.6, 7.05, 34.42], [3.55, 7.04, 30.66], [6.24, 6.21, 31.68], [5.4, 3.47, 42.92], [8.08, 2.58, 43.35], [8.08, 2.59, 40.36], [5.4, 3.48, 40.19], [5.4, 3.48, 37.39], [8.08, 2.58, 37.39], [8.04, 2.6, 34.52], [5.37, 3.49, 34.48], [5.34, 3.48, 31.58], [8.1, 2.63, 31.68], [0.04, 5.26, 42.92], [2.72, 4.37, 43.35], [2.72, 4.37, 40.36], [0.04, 5.26, 40.19], [0.04, 5.26, 37.39], [2.72, 4.37, 37.39], [2.7, 4.37, 34.48], [0.03, 5.27, 34.43], [8.89, 5.29, 30.64], [2.62, 4.36, 31.58], [3.61, 15.97, 42.92], [6.29, 15.08, 43.35], [6.29, 15.08, 40.36], [3.61, 15.97, 40.19], [3.61, 15.97, 37.39], [6.29, 15.08, 37.39], [6.3, 15.07, 34.54], [3.62, 15.97, 34.39], [3.62, 15.86, 31.07], [6.39, 14.93, 31.71], [7.18, 17.76, 42.92], [0.93, 16.86, 43.35], [0.93, 16.87, 40.36], [7.18, 17.76, 40.19], [7.19, 17.76, 37.39], [0.93, 16.86, 37.39], [0.93, 16.87, 34.5], [7.17, 17.76, 34.35], [7.13, 17.74, 31.16], [0.95, 16.91, 31.64], [1.82, 1.69, 42.92], [4.5, 0.8, 43.35], [4.5, 0.8, 40.36], [1.82, 1.69, 40.19], [1.83, 1.69, 37.39], [4.51, 0.8, 37.39], [4.48, 0.82, 34.49], [1.8, 1.7, 34.46], [1.75, 1.74, 30.41], [4.35, 0.8, 31.6], [5.4, 12.4, 42.92], [8.08, 11.51, 43.35], [8.08, 11.51, 40.36], [5.4, 12.4, 40.19], [5.4, 12.4, 37.39], [8.08, 11.51, 37.39], [8.1, 11.51, 34.49], [5.42, 12.39, 34.46], [5.63, 12.3, 30.55], [8.24, 11.47, 31.59], [0.04, 14.19, 42.92], [2.72, 13.29, 43.35], [2.72, 13.3, 40.36], [0.04, 14.19, 40.19], [0.04, 14.19, 37.39], [2.72, 13.29, 37.39], [2.74, 13.28, 34.58], [0.05, 14.19, 34.43], [0.2, 14.18, 30.78], [2.79, 13.2, 31.83], [7.18, 8.83, 42.92], [0.93, 7.94, 43.35], [0.93, 7.94, 40.36], [7.18, 8.83, 40.19], [7.19, 8.83, 37.39], [0.93, 7.94, 37.39], [0.93, 7.94, 34.5], [7.2, 8.83, 34.44], [7.28, 8.81, 30.61], [0.96, 7.93, 31.62], [1.82, 10.62, 42.92], [4.5, 9.72, 43.35], [4.5, 9.73, 40.36], [1.82, 10.62, 40.19], [1.83, 10.62, 37.39], [4.51, 9.72, 37.39], [4.53, 9.72, 34.52], [1.84, 10.6, 34.44], [2.0, 10.56, 30.7], [4.62, 9.7, 31.7]], "largest_force_eV_per_A": 0.048}, "notes_on_the_results": {"warnings": ["The joined cell has rearranged, moving an atom of Te in Te by 2.0 Å and an atom of Y in YSe by 1.2 Å, and another search could end elsewhere."]}, "run_times": ["structure search with the learned potential PET-MAD and D3 (208 atoms): 511 s on 16 vCPUs (AMD EPYC).", "r²SCAN+rVV10 potentials and edges of a bulk crystal in our DFT code (3 atoms): 4 s on 16 vCPUs (AMD EPYC).", "HSE06 band edges of a bulk crystal in our DFT code (3 atoms): 7 s on 16 vCPUs (AMD EPYC).", "r²SCAN+rVV10 relaxation of a slab in our DFT code, 3 runs (100 to 208 atoms): 97 to 1,393 s each on 16 vCPUs (AMD EPYC, Intel Xeon).", "r²SCAN+rVV10 single point of a slab in our DFT code (208 atoms): 473 s on 60 vCPUs (AMD EPYC).", "r²SCAN+rVV10 single point of a slab in our DFT code, 2 runs (100 to 108 atoms): 55 to 196 s each on 16 vCPUs (AMD EPYC, Intel Xeon)."]}